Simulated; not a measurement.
{"reaction": "Ti(CH3)2Cp2 + SiF2 → Ti(SiF2CH3)(CH3)Cp2", "what": "Insertion in the gas: SiF2 inserts into the Ti–CH3 bond.", "abbreviations": {"Cp": "cyclopentadienyl, C5H5"}, "about": "One reaction of two uncharged molecules in the gas. The first is a precursor for atomic layer or chemical vapour deposition, a fragment of one or the product of its earlier exchanges, and the other a co-reactant, etchant, by-product or radical that it may meet. Such reactions run where doses overlap, and are only analogues of those on a surface. The reaction was listed by rule, so the same pair may react faster in another way, and its molecules may never have been made. Each is taken as a monomer, though some, such as BH3 and many of Al's, dimerise. Formulas show which atoms are joined, and no multiple bonds.", "method": {"program": "PySCF 2.15.1, in Gaussian basis sets with density fitting. Elements beyond Kr have scalar-relativistic core potentials, and lighter ones no relativity.", "search": "The learned potential OrbMol-v2 searched each molecule's shapes, conformers and spins. It sought the path from random guesses with the bonds half made, and by drawing the free molecules together, and followed each saddle down on both sides. Isomers of one complex are taken to interconvert freely.", "structures": "The lowest few forms of each molecule and the lowest path's saddles were relaxed in ωB97X-D3(BJ), in def2-TZVP with def2-SVP on C and H. So were that path's intermediates, and the reactants' complex and the deepest one where the potential binds them by over 34 kJ/mol, in one whole spin. That functional also gave the harmonic vibrations (by finite differences), the dipoles, the Mayer bond orders and the Hirshfeld charges, whose free atoms are spherical, spin-restricted Hartree–Fock ones.", "energies": "Single points on those structures in def2-TZVPD, with no counterpoise correction. ωB97M-V is the main method, and each molecule has the spin that is lowest in it. Open shells are unrestricted, and so is a singlet saddle, pair's complex or molecule with a partly filled d shell, where ωB97X-D3(BJ) finds that lower. Those states were tested for stability only in that functional, from which the others start. The d⁰ molecules of Cr, Ru and Os were tested too, unless a doubt says otherwise, but are taken as open shells only where all four functionals prefer that by 8 kJ/mol or more, since exact exchange favours it. Other singlet molecules are restricted and untested. r²SCAN has no exact exchange, and usually puts barriers too low. Spin–orbit coupling is left out, but for the levels of free O, OH and halogen atoms, which are from separate first-order PBE0 runs in our DFT code.", "thermal_terms": "Ideal gases at 1 bar, of rigid rotors with unscaled harmonic vibrations, each in one conformer. The entropy of modes under about 100 cm⁻¹ is damped by Grimme's formula. All the methods share these terms.", "rates": "Transition-state theory from the free reactants over each saddle, with Eckart's tunnelling. That is in series with their meeting, as hard spheres 5 Å across, and with the products' parting, by detailed balance with such a meeting (or for a single product, with its falling apart at kT/h). They're forward rates, in the limit of high pressure, with any complex in a steady state. An error of 10 kJ/mol changes one eightfold at 300 °C. The shared entropies' error can be tenfold too, and isn't in the spread."}, "known_errors": ["Against measurements on small molecules, ωB97M-V missed three of our five marks. Its reaction enthalpies are off by 7 kJ/mol on average (8%) in 27 cases with no transition metal, which passed, and by 20 (24%) in 14 with one, which missed. Its 16 rates of abstraction are off threefold on average, which passed. Its 12 other rates are off twentyfold, and their changes between like cases by 106%, which missed. The worst are its only two of transition metals: Ti(NMe2)4 with NH3 is ten million times too slow, for no known reason, and Fe(CO)4 with H2, which changes spin, 20,000 times too fast. Its 20 activation energies are off by 7 kJ/mol (42%), which missed. In that order CCSD(T), which lacks that Ti case, is off by 6%, 16%, elevenfold, eightfold and 21%. Four more cases have no calculated rate. Nearly all the rates are of silanes and germanes, and none is of Mo, W, Ru, Rh or Ir, nor of an exchange between centres, a silylation, an addition to an oxo or a transfer of O.", "In 47 random cases with a rate, most of them small, a separate search from other random starts gave one over ten times higher in 1 (2%), by 300,000 times, and over ten times lower in 2.", "DFT refines only the potential's lowest saddle for a stage, unless that fails. "], "molecules": {"Ti(CH3)2Cp2": {"spin": "singlet", "reacting_bonds": ["Ti–C 2.14 Å, order 1.11"], "dipole_D": 1.65, "symmetry_number": 2}, "SiF2": {"spin": "singlet", "dipole_D": 1.09, "symmetry_number": 2}, "Ti(SiF2CH3)(CH3)Cp2": {"spin": "singlet", "reacting_bonds": ["Ti–Si 2.46 Å, order 0.81", "Si–C 1.87 Å, order 1.14"], "dipole_D": 4.56, "symmetry_number": 1}}, "the_parted_bond_in_the_product": "Ti–C 3.81 Å, order 0.02", "reaction_enthalpy_at_298_K_kJ_mol": {"ωB97M-V": -213.5, "PW6B95-D3(BJ)": -224.9, "PBE0-D3(BJ)": -236.6, "r²SCAN-D4": -230.2, "range": "23.1 kJ/mol, 10% of their mean size", "signs": "agree"}, "of_which_zero_point_kJ_mol": 11.1, "reaction_entropy_at_298_K_J_mol_K": -183.4, "ωB97M-V_reaction_free_energy_at_1_bar_kJ_mol": {"100 °C": -144.8, "200 °C": -126.2, "300 °C": -107.8, "400 °C": -89.5}, "paths": [{"whole_spin": "singlet", "tries": 196, "path": "The lowest found. A lower one may exist.", "stages": [{"saddle_between": "the reactants' complex and the product, by descents in DFT", "imaginary_mode_cm-1": "122i", "enthalpy_over_the_free_reactants_at_298_K_kJ_mol": {"ωB97M-V": 13.6, "PW6B95-D3(BJ)": -11.9, "PBE0-D3(BJ)": -9.8, "r²SCAN-D4": -9.6, "range": "25.5 kJ/mol, 227% of their mean size", "signs": "differ"}, "of_which_zero_point_kJ_mol": 8.9, "entropy_at_298_K_J_mol_K": -185.9, "parting": ["Ti–C 2.27 Å, order 0.80"], "forming": ["Ti–Si 3.02 Å, order 0.47", "Si–C 2.36 Å, order 0.39"], "charge_on_the_first_reactants_atoms_e": 0.22, "structure_Å": "Ti 0.00 0.00 0.00; C 0.28 0.90 2.07; H 0.94 1.61 1.54; H 0.91 0.23 2.66; H -0.24 1.56 2.78; C 2.07 0.63 -0.30; H 2.48 0.32 -1.27; H 2.69 0.18 0.49; H 2.16 1.72 -0.23; C 0.00 1.53 -1.84; H 0.90 1.71 -2.41; C -0.44 2.26 -0.71; H 0.08 3.09 -0.24; C -1.67 1.70 -0.28; H -2.26 2.06 0.55; C -1.97 0.60 -1.12; H -2.85 -0.04 -1.03; C -0.95 0.51 -2.10; H -0.91 -0.20 -2.92; C 1.14 -1.99 -0.72; H 1.98 -1.92 -1.41; C -0.22 -2.12 -1.08; H -0.61 -2.20 -2.09; C -0.99 -2.13 0.11; H -2.08 -2.20 0.18; C -0.10 -2.06 1.20; H -0.37 -2.07 2.26; C 1.21 -1.96 0.69; H 2.12 -1.84 1.28; F -1.44 -0.50 3.75; Si -1.93 0.13 2.32; F -2.48 1.59 2.85"}]}], "rates": {"°C": [100, 200, 300, 400], "log10_rate_constant_cm3_per_molecule_and_s": {"ωB97M-V": [-18.1, -17.5, -17.1, -16.8], "PW6B95-D3(BJ)": [-14.5, -14.7, -14.8, -14.8], "PBE0-D3(BJ)": [-14.8, -14.9, -15.0, -15.0], "r²SCAN-D4": [-14.8, -14.9, -15.0, -15.0], "range": [3.6, 2.8, 2.3, 2.0]}, "ωB97M-V_log10_chance_per_collision": [-8.6, -8.0, -7.7, -7.4], "ωB97M-V_limited_at_300_°C_by": "a saddle", "ωB97M-V_tunnelling_factor_at_the_highest_saddle": [1.0, 1.0, 1.0, 1.0]}, "doubts": ["A single product has to lose its energy in collisions, so at a reactor's low pressure the rate can be far lower, or the product may fall apart in another way."], "run_times": ["search over shapes, conformers and spins, with the learned potential OrbMol-v2, 2 runs (29 to 32 atoms): 190 to 256 s each on 16 vCPUs (AMD EPYC).", "ωB97X-D3(BJ) relaxations and vibrations, and single points in four functionals, in PySCF (29 atoms): 4,002 s on 8 vCPUs (AMD EPYC).", "search over shapes, conformers and spins, with the learned potential OrbMol-v2 (3 atoms): 10 s on 4 vCPUs (AMD EPYC).", "ωB97X-D3(BJ) relaxations and vibrations, and single points in four functionals, in PySCF (3 atoms): 40 s on 4 vCPUs (AMD EPYC).", "ωB97X-D3(BJ) relaxations and vibrations, and single points in four functionals, in PySCF (32 atoms): 7,998 s on 16 vCPUs (AMD EPYC).", "search for a reaction's path, with the learned potential OrbMol-v2, 2 runs (32 atoms): 1,217 to 2,192 s each on 16 vCPUs (AMD EPYC, Intel Xeon).", "ωB97X-D3(BJ) saddle search and vibrations, and single points in four functionals, in PySCF (32 atoms): 11,608 s on 16 vCPUs (Intel Xeon)."]}